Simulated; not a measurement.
{"series": "On bare bixbyite Y₂O₃(111), one Y atom takes 3 Cl and then one THF after another", "what_changes": "their number", "about": "These values are gathered from the members' own records, and the series may have further members that aren't given here. A pair of members is compared in the methods that have both. The methods disagree on it if two put it in opposite orders, each by more than any stated margin, and it's otherwise too close to tell if one is within that margin. Signs are counted likewise. A percentage is null where the mean size is within the margin. Agreement between methods doesn't show that they're right.", "quantities": [{"quantity": "the energy to take up the last ligand, in eV", "methods_and_checks": ["A model of a step in thermal atomic layer etching. Materials and reagents are varied systematically, so this pair needn't be a known or workable etch. Each value is the energy of its equation's right side less the left, so a large positive one is a very unfavourable step. What isn't in square brackets is a gas. Each gas is the one written molecule, though some would condense or form dimers, as those of Al and Ga do strongly. Plane-wave PAW DFT, with no zero-point terms. Learned potentials proposed the structures, r²SCAN+rVV10 converged them, and any other method is a single point on those. RPBE has no dispersion term, so can put a state that dispersion binds, as it does a large adsorbed molecule, far too high. This sort of step hasn't been checked against measurements on surfaces. With two or more ligands on the atom, one search alone can miss a far lower form. "], "members": [{"member": "1", "note": "[Y with 3 Cl, 3 H] + THF → [Y with 3 Cl and 1 THF, 3 H]. With 3 Cl, 3 of the surface's own O have changed site. That state's energy includes this, on which the methods can differ much. With 3 Cl and 1 THF, 1 Cl lies under the surface, and no way there was calculated. So that state's energy isn't that of binding on top. With 3 Cl and 1 THF, 2 of the surface's own O have changed site. That state's energy includes this, on which the methods can differ much. THF is tetrahydrofuran. By a learned potential, the surface with 3 Cl and 1 THF on its Y atom and 3 H on its O atoms is metastable by about 1.0 eV.", "r²SCAN+rVV10": -0.39, "HSE06-D3(BJ)": -0.35, "rev-vdW-DF2": -0.39, "RPBE": 0.01, "ωB97M-V": -0.57}, {"member": "2", "note": "[Y with 3 Cl and 1 THF, 3 H] + THF → [Y with 3 Cl and 2 THF, 3 H]. With 3 Cl and 1 THF, 1 Cl lies under the surface, and no way there was calculated. So that state's energy isn't that of binding on top. With 3 Cl and 1 THF, 2 of the surface's own O have changed site. That state's energy includes this, on which the methods can differ much. With 3 Cl and 2 THF, 1 Cl lies under the surface, and no way there was calculated. So that state's energy isn't that of binding on top. With 3 Cl and 2 THF, 2 of the surface's own O have changed site. That state's energy includes this, on which the methods can differ much. THF is tetrahydrofuran. By a learned potential, the surface with 3 Cl and 2 THF on its Y atom and 3 H on its O atoms is metastable by about 1.0 eV.", "r²SCAN+rVV10": -0.59, "HSE06-D3(BJ)": -0.57, "rev-vdW-DF2": -0.46, "RPBE": 0.55, "ωB97M-V": -0.66}], "agreement": {"margin": 0.03, "all methods but RPBE": {"on_each_member's_sign": {"agree": 2, "disagree": 0}, "on_each_pair's_order": {"agree": 1, "disagree": 0}}, "all methods": {"on_each_member's_sign": {"agree": 0, "disagree": 1, "too_close_to_tell": 1}, "on_each_pair's_order": {"agree": 0, "disagree": 1}}, "HSE06-D3(BJ) against r²SCAN+rVV10": {"on_each_member's_sign": {"agree": 2, "disagree": 0}, "on_each_pair's_order": {"agree": 1, "disagree": 0}, "mean_difference": 0.03, "mean_absolute_difference_as_percent_of_the_mean_size": 6.1, "mean_absolute_difference_in_changes_between_members_as_percent_of_their_mean_size": 10.0}, "rev-vdW-DF2 against r²SCAN+rVV10": {"on_each_member's_sign": {"agree": 2, "disagree": 0}, "on_each_pair's_order": {"agree": 1, "disagree": 0}, "mean_difference": 0.065, "mean_absolute_difference_as_percent_of_the_mean_size": 13.3, "mean_absolute_difference_in_changes_between_members_as_percent_of_their_mean_size": 65.0}, "ωB97M-V against r²SCAN+rVV10": {"on_each_member's_sign": {"agree": 2, "disagree": 0}, "on_each_pair's_order": {"agree": 1, "disagree": 0}, "mean_difference": -0.125, "mean_absolute_difference_as_percent_of_the_mean_size": 25.5, "mean_absolute_difference_in_changes_between_members_as_percent_of_their_mean_size": 55.0}, "RPBE against r²SCAN+rVV10": {"on_each_member's_sign": {"agree": 0, "disagree": 1, "too_close_to_tell": 1}, "on_each_pair's_order": {"agree": 0, "disagree": 1}, "mean_difference": 0.77, "mean_absolute_difference_as_percent_of_the_mean_size": 157.1, "mean_absolute_difference_in_changes_between_members_as_percent_of_their_mean_size": 370.0}}}, {"quantity": "the energy for the atom to leave with its ligands, in eV", "methods_and_checks": ["A model of a step in thermal atomic layer etching. Materials and reagents are varied systematically, so this pair needn't be a known or workable etch. Each value is the energy of its equation's right side less the left, so a large positive one is a very unfavourable step. What isn't in square brackets is a gas. Each gas is the one written molecule, though some would condense or form dimers, as those of Al and Ga do strongly. Plane-wave PAW DFT, with no zero-point terms. Learned potentials proposed the structures, r²SCAN+rVV10 converged them, and any other method is a single point on those. RPBE has no dispersion term, so can put a state that dispersion binds, as it does a large adsorbed molecule, far too high. This sort of step hasn't been checked against measurements on surfaces. With two or more ligands on the atom, one search alone can miss a far lower form. "], "members": [{"member": "1", "note": "[Y with 3 Cl and 1 THF, 3 H] → [vacancy, 3 H] + YCl₃(THF). With 3 Cl and 1 THF, 1 Cl lies under the surface, and no way there was calculated. So that state's energy isn't that of binding on top. With 3 Cl and 1 THF, 2 of the surface's own O have changed site. That state's energy includes this, on which the methods can differ much. By a learned potential, the surface with 3 Cl and 1 THF on its Y atom and 3 H on its O atoms is metastable by about 1.0 eV.", "r²SCAN+rVV10": 6.64, "HSE06-D3(BJ)": 6.75, "rev-vdW-DF2": 5.96, "RPBE": 3.76, "ωB97M-V": 7.06}, {"member": "2", "note": "[Y with 3 Cl and 2 THF, 3 H] → [vacancy, 3 H] + YCl₃(THF)₂. With 3 Cl and 2 THF, 1 Cl lies under the surface, and no way there was calculated. So that state's energy isn't that of binding on top. With 3 Cl and 2 THF, 2 of the surface's own O have changed site. That state's energy includes this, on which the methods can differ much. By a learned potential, the surface with 3 Cl and 2 THF on its Y atom and 3 H on its O atoms is metastable by about 1.0 eV.", "r²SCAN+rVV10": 5.98, "HSE06-D3(BJ)": 6.17, "rev-vdW-DF2": 5.3, "RPBE": 2.6, "ωB97M-V": 6.45}], "agreement": {"margin": 0.03, "all methods but RPBE": {"on_each_member's_sign": {"agree": 2, "disagree": 0}, "on_each_pair's_order": {"agree": 1, "disagree": 0}}, "all methods": {"on_each_member's_sign": {"agree": 2, "disagree": 0}, "on_each_pair's_order": {"agree": 1, "disagree": 0}}, "HSE06-D3(BJ) against r²SCAN+rVV10": {"on_each_member's_sign": {"agree": 2, "disagree": 0}, "on_each_pair's_order": {"agree": 1, "disagree": 0}, "mean_difference": 0.15, "mean_absolute_difference_as_percent_of_the_mean_size": 2.4, "mean_absolute_difference_in_changes_between_members_as_percent_of_their_mean_size": 12.1}, "rev-vdW-DF2 against r²SCAN+rVV10": {"on_each_member's_sign": {"agree": 2, "disagree": 0}, "on_each_pair's_order": {"agree": 1, "disagree": 0}, "mean_difference": -0.68, "mean_absolute_difference_as_percent_of_the_mean_size": 10.8, "mean_absolute_difference_in_changes_between_members_as_percent_of_their_mean_size": 0.0}, "ωB97M-V against r²SCAN+rVV10": {"on_each_member's_sign": {"agree": 2, "disagree": 0}, "on_each_pair's_order": {"agree": 1, "disagree": 0}, "mean_difference": 0.445, "mean_absolute_difference_as_percent_of_the_mean_size": 7.1, "mean_absolute_difference_in_changes_between_members_as_percent_of_their_mean_size": 7.6}, "RPBE against r²SCAN+rVV10": {"on_each_member's_sign": {"agree": 2, "disagree": 0}, "on_each_pair's_order": {"agree": 1, "disagree": 0}, "mean_difference": -3.13, "mean_absolute_difference_as_percent_of_the_mean_size": 49.6, "mean_absolute_difference_in_changes_between_members_as_percent_of_their_mean_size": 75.8}}}, {"quantity": "the energy of the whole removal from this site, in eV", "methods_and_checks": ["A model of a step in thermal atomic layer etching. Materials and reagents are varied systematically, so this pair needn't be a known or workable etch. Each value is the energy of its equation's right side less the left, so a large positive one is a very unfavourable step. What isn't in square brackets is a gas. Each gas is the one written molecule, though some would condense or form dimers, as those of Al and Ga do strongly. Plane-wave PAW DFT, with no zero-point terms. Learned potentials proposed the structures, r²SCAN+rVV10 converged them, and any other method is a single point on those. RPBE has no dispersion term, so can put a state that dispersion binds, as it does a large adsorbed molecule, far too high. This sort of step hasn't been checked against measurements on surfaces. With two or more ligands on the atom, one search alone can miss a far lower form. "], "members": [{"member": "1", "note": "[surface] + 3 HCl + THF → [vacancy, 3 H] + YCl₃(THF).", "r²SCAN+rVV10": -1.79, "HSE06-D3(BJ)": -1.73, "rev-vdW-DF2": -1.58, "RPBE": -1.82, "ωB97M-V": -1.67}, {"member": "2", "note": "[surface] + 3 HCl + 2 THF → [vacancy, 3 H] + YCl₃(THF)₂.", "r²SCAN+rVV10": -3.03, "HSE06-D3(BJ)": -2.88, "rev-vdW-DF2": -2.7, "RPBE": -2.43, "ωB97M-V": -2.94}], "agreement": {"margin": 0.03, "all methods but RPBE": {"on_each_member's_sign": {"agree": 2, "disagree": 0}, "on_each_pair's_order": {"agree": 1, "disagree": 0}}, "all methods": {"on_each_member's_sign": {"agree": 2, "disagree": 0}, "on_each_pair's_order": {"agree": 1, "disagree": 0}}, "HSE06-D3(BJ) against r²SCAN+rVV10": {"on_each_member's_sign": {"agree": 2, "disagree": 0}, "on_each_pair's_order": {"agree": 1, "disagree": 0}, "mean_difference": 0.105, "mean_absolute_difference_as_percent_of_the_mean_size": 4.4, "mean_absolute_difference_in_changes_between_members_as_percent_of_their_mean_size": 7.3}, "rev-vdW-DF2 against r²SCAN+rVV10": {"on_each_member's_sign": {"agree": 2, "disagree": 0}, "on_each_pair's_order": {"agree": 1, "disagree": 0}, "mean_difference": 0.27, "mean_absolute_difference_as_percent_of_the_mean_size": 11.2, "mean_absolute_difference_in_changes_between_members_as_percent_of_their_mean_size": 9.7}, "ωB97M-V against r²SCAN+rVV10": {"on_each_member's_sign": {"agree": 2, "disagree": 0}, "on_each_pair's_order": {"agree": 1, "disagree": 0}, "mean_difference": 0.105, "mean_absolute_difference_as_percent_of_the_mean_size": 4.4, "mean_absolute_difference_in_changes_between_members_as_percent_of_their_mean_size": 2.4}, "RPBE against r²SCAN+rVV10": {"on_each_member's_sign": {"agree": 2, "disagree": 0}, "on_each_pair's_order": {"agree": 1, "disagree": 0}, "mean_difference": 0.285, "mean_absolute_difference_as_percent_of_the_mean_size": 13.1, "mean_absolute_difference_in_changes_between_members_as_percent_of_their_mean_size": 50.8}}}, {"quantity": "the energy of the whole removal from the bulk crystal, in eV", "methods_and_checks": ["A model of a step in thermal atomic layer etching. Materials and reagents are varied systematically, so this pair needn't be a known or workable etch. Each value is the energy of its equation's right side less the left, so a large positive one is a very unfavourable step. What isn't in square brackets is a gas. Each gas is the one written molecule, though some would condense or form dimers, as those of Al and Ga do strongly. Plane-wave PAW DFT, with no zero-point terms. Learned potentials proposed the structures, r²SCAN+rVV10 converged them, and any other method is a single point on those. RPBE has no dispersion term, so can put a state that dispersion binds, as it does a large adsorbed molecule, far too high. This sort of step hasn't been checked against measurements on surfaces. With two or more ligands on the atom, one search alone can miss a far lower form. "], "members": [{"member": "1", "note": "[Y's share of the crystal] + 3 HCl + THF → YCl₃(THF) + 1.5 H₂O.", "r²SCAN+rVV10": -0.38, "HSE06-D3(BJ)": -0.33, "rev-vdW-DF2": -0.34, "RPBE": -0.94, "ωB97M-V": -0.29}, {"member": "2", "note": "[Y's share of the crystal] + 3 HCl + 2 THF → YCl₃(THF)₂ + 1.5 H₂O.", "r²SCAN+rVV10": -1.62, "HSE06-D3(BJ)": -1.48, "rev-vdW-DF2": -1.45, "RPBE": -1.55, "ωB97M-V": -1.56}], "agreement": {"margin": 0.03, "all methods but RPBE": {"on_each_member's_sign": {"agree": 2, "disagree": 0}, "on_each_pair's_order": {"agree": 1, "disagree": 0}}, "all methods": {"on_each_member's_sign": {"agree": 2, "disagree": 0}, "on_each_pair's_order": {"agree": 1, "disagree": 0}}, "HSE06-D3(BJ) against r²SCAN+rVV10": {"on_each_member's_sign": {"agree": 2, "disagree": 0}, "on_each_pair's_order": {"agree": 1, "disagree": 0}, "mean_difference": 0.095, "mean_absolute_difference_as_percent_of_the_mean_size": 9.5, "mean_absolute_difference_in_changes_between_members_as_percent_of_their_mean_size": 7.3}, "rev-vdW-DF2 against r²SCAN+rVV10": {"on_each_member's_sign": {"agree": 2, "disagree": 0}, "on_each_pair's_order": {"agree": 1, "disagree": 0}, "mean_difference": 0.105, "mean_absolute_difference_as_percent_of_the_mean_size": 10.5, "mean_absolute_difference_in_changes_between_members_as_percent_of_their_mean_size": 10.5}, "ωB97M-V against r²SCAN+rVV10": {"on_each_member's_sign": {"agree": 2, "disagree": 0}, "on_each_pair's_order": {"agree": 1, "disagree": 0}, "mean_difference": 0.075, "mean_absolute_difference_as_percent_of_the_mean_size": 7.5, "mean_absolute_difference_in_changes_between_members_as_percent_of_their_mean_size": 2.4}, "RPBE against r²SCAN+rVV10": {"on_each_member's_sign": {"agree": 2, "disagree": 0}, "on_each_pair's_order": {"agree": 1, "disagree": 0}, "mean_difference": -0.245, "mean_absolute_difference_as_percent_of_the_mean_size": 31.5, "mean_absolute_difference_in_changes_between_members_as_percent_of_their_mean_size": 50.8}}}]}